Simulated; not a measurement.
{"formula": "MnSb3", "space_group": "Pnma", "property": "orbital make-up of the electronic states", "method": {"name": "r²SCAN, with Löwdin's projections of the states", "program": "our DFT code", "known_error": "In our tests on 61 crystals, our DFT code and VASP agreed within 0.05 eV on a centre and 1 point on a share nine times in ten, but another choice of orbitals often changes a share by 10 to 60% of itself, and typically moves a centre by 0.1 eV, or by 0.3 for an early metal's d and 0.7 for a metal's p."}, "notes": ["Our DFT code projects the states on free atoms' orbitals, made orthogonal by Löwdin's method, and our own script averages over energy, so counts and shares are approximate.", "A shell's centre is the mean energy of the middle 80% of its filled states, over all its element's atoms, and its marks are the means around their 10% and 90% points. Its count includes its share of the bonds, so a formally empty shell has one too.", "Energies are from the Fermi level, and states are counted down to −12 eV, or −17 for Sb 5s and Sb 5p. A shell may have gaps between its marks, so its centre is a mean and needn't be a level. Weight in a distant band can pull a mark far out, and the centre too.", "Densities of states are of both spins, and are converged to about 5%, except beside narrow peaks and in dips. Those at the Fermi level are averaged over about 0.1 eV, so beside a steep edge they take in its tail.", "The rest of the states lies in shells that aren't named, such as most elements' outer s, or in no orbital, as between the atoms. Most metals' empty p shells aren't projected on, so their neighbours' counts and shares take in part of that weight.", "These states are calculated without spin–orbit coupling, which would split Sb 5p.", "The remaining notes are on the crystal's structure and ground state.", "r²SCAN can give a metal moments that are too large, or that the real one lacks, and can choose the wrong order."], "caution": "The crystal's structure or ground state is in some doubt; see the notes after the results.", "structure": {"cell": {"a": 18.327, "b": 4.245, "c": 5.692}, "sites": [["Mn", "4c", 0.1622, 0.25, 0.1799], ["Sb", "4c", 0.0188, 0.25, 0.3371], ["Sb", "4c", 0.2967, 0.25, 0.9666], ["Sb", "4c", 0.3797, 0.25, 0.3968]], "relaxed_in": "r²SCAN", "starting_structure": "a guess, made by putting other elements into a known structure and scaling its cell"}, "values": {"filled_shells": {"Mn 3d": {"electrons_per_atom": 5.5, "centre_eV": -3.46, "lower_mark_eV": -4.4, "upper_mark_eV": -1.7}, "Sb 5s": {"electrons_per_atom": 1.8, "centre_eV": -9.53, "lower_mark_eV": -11.7, "upper_mark_eV": -5.0}, "Sb 5p": {"electrons_per_atom": 3.4, "centre_eV": -3.11, "lower_mark_eV": -6.7, "upper_mark_eV": -1.0}}, "states_at_the_fermi_level_per_eV_per_atom": 0.35, "mean_states_per_eV_per_atom_in_ranges_from_the_fermi_level": {"−1.5 to 0 eV": 0.39, "−0.3 to 0 eV": 0.34, "0 to 0.3 eV": 0.44, "0 to 1.5 eV": 0.7}, "shares_at_the_fermi_level_percent": {"Sb 5p": 63, "Mn 3d": 23, "Sb 5s": 8, "the rest": 6}, "states_at_the_fermi_level_per_eV_per_atom_of_its_element": {"Mn 3d": 0.32, "Sb 5s": 0.038, "Sb 5p": 0.29}}, "ground_state": {"method": "r²SCAN", "program": "our DFT code", "energy_above_hull_meV_per_atom": 79, "magnetic_order": "ferromagnetic"}, "notes_on_the_results": {"notes": ["Within 1.5 eV of the Fermi level the density of states, per eV and atom and averaged over about 0.1 eV, is highest (1.01) at +1.40 eV. Within 1.5 eV of the Fermi level it is lowest (0.29) at −0.55 eV.", "The remaining notes are on the crystal's structure and ground state.", "The crystal's relaxation moved far from the starting structure.", "Another structure of this formula, one built by analogy with a form of FeSb₃, in space group Im-3, lies 24 meV per atom below the crystal."]}, "run_times": {"this_property": ["Our DFT code, r²SCAN single point with density of states (16 atoms, 162 k-points, 768-point k-mesh for the density of states, spin-polarised): 4.5 min on 16 vCPUs (Intel Xeon)."]}}